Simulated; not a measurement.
{"material": "Pnma SrIn₂O₄(100) on P3₁21 BaZnO₂(10-10)", "family": "junctions of semiconductors and insulators", "design": {"substrate": "BaZnO2", "film": "SrIn2O4", "fit": 1}, "method": "One abrupt interface between two stoichiometric slabs in vacuum, at 0 K, with the film strained to the substrate. Indices are on the axes of each space group's standard setting. Each crystal was relaxed beforehand in r²SCAN+rVV10 in VASP. The learned potential PET-MAD ranked its faces and endings, and with D3 chose the arrangement, and but for magnetic metals and some other magnets set the film's thinning and inner displacements and each slab's far face, which DFT holds as they are. r²SCAN+rVV10 in our DFT code (PAW, 480 eV, dipole correction) relaxed up to 6 Å on each side of the interface, and the same atoms of each slab alone, for up to three pairs of endings. The values are those of the pair with the highest work of separation less the cost of its two cuts, which is the potential's less what the bare slabs gain in DFT. Band edges are those of the unstrained bulk crystals in HSE06, plus any spin–orbit shift from r²SCAN in VASP, lined up by the atoms' potentials in each slab's middle, and followed to the interface along any field there.", "check_against_measurements": {"summary": "The valence offsets were compared with published measurements on 103 pairs, whatever face was measured, and the conduction offsets on 40, many of them derived from measured gaps. They were 0.91 and 0.93 eV off (root mean square). Half of the valence offsets were within 0.38 eV, but 19 missed by over 1 eV, and the worst by 3.9 eV. Sorted afterwards, those with a face that is said to be made neutral by a partly filled plane, or with a warning of a field, did no better than predicting no change, and those with a gap of over 6 eV were about 1.2 eV off. The work and the dipole are unchecked. About a fifth of the library was added after this comparison: most of its magnets, ordered alloys and semimetals, every crystal of over 24 atoms, and those with Pr, Nd or a noble gas.", "properties": {"valence offset": {"bar": "missed, with a mean error in a change of 0.92 eV, against a bar of 0.35 and 1.76 for predicting no change", "least_change_taken_as_resolved": "0.95 eV"}, "conduction offset": {"bar": "missed, with a mean error in a change of 0.70 eV, against a bar of 0.35 and 1.42 for predicting no change", "least_change_taken_as_resolved": "0.95 eV"}}}, "warnings": ["Only those faces of SrIn₂O₄ that have small cells were tried, so it may have one of lower energy.", "Nothing tests how far the two crystals would react in time, or whether this interface could be grown. Other faces, endings or oxygen contents can give very different values."], "caution": "Some of these results are doubtful; see the notes after them.", "substrate": {"formula": "BaZnO2", "space_group": "P3_121", "lattice_lengths_A": [5.863, 5.863, 6.701], "face": "(10-10)", "cells_in_the_ending": 1, "outer_planes_before_relaxing": "O, BaZn at 0.6 Å, O at 1.3 Å, BaO at 2.3 Å", "on_the_relaxed_bare_face": "each element's outermost atom lies at a depth of 0.0 Å for O, 0.3 Å for Ba and 0.6 Å for Zn", "hse06_gap_eV": 3.98, "r2scan_rvv10_gap_without_spin_orbit_coupling_eV": 2.82, "spin_orbit_coupling_included": true, "bare_ionisation_energy_eV": 5.36, "bare_electron_affinity_eV": 1.38}, "film": {"formula": "SrIn2O4", "space_group": "Pnma", "lattice_lengths_A": [9.829, 3.275, 11.516], "face": "(100)", "cells_in_the_ending": 1, "outer_planes_before_relaxing": "O, In₂O at 0.4 Å, O at 1.0 Å, O at 1.4 Å", "on_the_relaxed_bare_face": "each element's outermost atom lies at a depth of 0.0 Å for O, 0.5 Å for In and 3.5 Å for Sr", "note": "The lattice lengths are the unstrained crystal's, and the bare levels the strained film's.", "hse06_gap_eV": 3.49, "r2scan_rvv10_gap_without_spin_orbit_coupling_eV": 2.58, "spin_orbit_coupling_included": true, "bare_ionisation_energy_eV": 7.35, "bare_electron_affinity_eV": 3.86}, "fit": "2 cells of SrIn₂O₄(100) on 2 of BaZnO₂(10-10), with [010] along [0001], in 78.6 Å² and 208 atoms; the film is strained by +2.3% and +1.8% in the plane and −1.4% along its normal", "values": {"valence_offset_eV": -0.89, "conduction_offset_eV": -1.38, "work_of_separation_J_per_m2": 2.28, "shortest_distance_across_A": 2.01, "interface_dipole_eV": 1.1, "alignment": "staggered (type II), with the lower conduction edge in SrIn₂O₄ and the higher valence edge in BaZnO₂"}, "standard_errors": {}, "definitions": {"valence_offset_eV": "The film's valence edge less the substrate's.", "conduction_offset_eV": "The film's conduction edge less the substrate's.", "work_of_separation_J_per_m2": "The energy to part the interface into two relaxed slabs, with the film still strained.", "shortest_distance_across_A": "The shortest distance between an atom of the substrate and one of the film.", "interface_dipole_eV": "How far joining raises the film's levels against the substrate's, from where a common vacuum level puts them."}, "search": ["the learned potential PET-MAD, with D3's dispersion, relaxed 108 placings of 9 pairs of endings, and has a work of separation of 2.30 J/m² for this one", "BaZnO₂ ends, before relaxing and in one cell of its face, in O, BaZn at 0.6 Å, O at 1.3 Å, BaO at 2.3 Å", "SrIn₂O₄ ends, before relaxing and in one cell of its face, in O, In₂O at 0.4 Å, O at 1.0 Å, O at 1.4 Å"], "other_endings": ["in the same DFT with SrIn₂O₄ ending in O, Sr₂ at 0.4 Å, O at 0.8 Å, O at 1.7 Å, which ranks 0.28 J/m² behind: valence offset −0.29 eV, conduction offset −0.78 eV, dipole −0.43 eV and work of separation 1.99 J/m², with a bare ionisation energy of 5.23 eV for SrIn₂O₄ and O–Zn nearest across (its joined cell's furthest atom, of O, moved 1.92 Å; less sure, for a rearranged joined cell and the start of a reaction or of mixing)", "in the same DFT with BaZnO₂ ending in ZnO, ZnO at 0.8 Å, BaO at 1.3 Å, O at 2.3 Å, which ranks 0.49 J/m² behind: valence offset −0.26 eV, conduction offset −0.75 eV, dipole +0.86 eV and work of separation 1.75 J/m², with a bare ionisation energy of 6.23 eV for BaZnO₂ and O–Zn nearest across (its joined cell's furthest atom, of O, moved 1.95 Å; less sure, for a rearranged joined cell and the start of a reaction or of mixing)"], "bonding": "shortest distance across 2.01 Å (O–Zn, the film's atom first); contacts within 1.17 times their covalent radii and 0.7 Å of both atoms' shortest: O–Zn 5.1 per nm² at 2.01–2.16 Å, In–O 7.6 per nm² at 2.06–2.42 Å, O–Ba 6.4 per nm² at 2.48–2.96 Å", "structure": {"cell_A": [[0.0, 6.701, 0.0], [-11.726, 0.0, 0.0], [0.0, 0.0, 51.2]], "symbols": "O Ba Zn O O Zn Ba O O Ba Zn O O Ba Zn O O Zn Ba O O Ba Zn O O Ba Zn O O Zn Ba O O Ba Zn O O Ba Zn O O Zn Ba O O Ba Zn O O Ba Zn O O Zn Ba O O Ba Zn O O Ba Zn O O Zn Ba O O Ba Zn O O Ba Zn O O Zn Ba O O Ba Zn O O Ba Zn O O Zn Ba O O Ba Zn O O Sr Sr O O In O In O O In O In O O Sr Sr O O In O In O O In O In O O Sr Sr O O In O In O O In O In O O Sr Sr O O In O In O O In O In O O Sr Sr O O In O In O O In O In O O Sr Sr O O In O In O O In O In O O Sr Sr O O In O In O O In O In O O Sr Sr O O In O In O O In O In O", "substrate_atoms": 96, "positions_from_the_learned_potential_A": [[-1.63, 4.74, 6.56], [-5.0, 4.15, 6.52], [-4.77, 1.0, 7.49], [-0.45, 1.94, 7.22], [-3.45, 2.29, 7.98], [-1.8, 3.29, 7.79], [-1.9, 6.57, 8.19], [-4.56, 6.04, 8.3], [-0.91, 4.14, 9.43], [-5.02, 2.34, 10.13], [-5.42, 5.52, 9.99], [-0.73, 0.28, 10.68], [-4.54, 4.75, 11.53], [-1.92, 4.47, 11.78], [-1.72, 1.12, 12.13], [-3.44, 1.96, 12.17], [-0.51, 2.51, 12.95], [-4.65, 3.35, 12.99], [-4.85, 0.0, 13.34], [-1.6, 6.42, 13.58], [-3.75, 4.19, 14.47], [-2.03, 2.23, 15.1], [-2.43, 5.58, 15.1], [-3.75, 0.28, 15.73], [-1.6, 4.75, 16.61], [-4.85, 4.47, 16.85], [-4.65, 1.12, 17.2], [-0.51, 1.96, 17.24], [-3.44, 2.51, 18.03], [-1.72, 3.35, 18.07], [-1.92, 0.0, 18.42], [-4.54, 6.42, 18.66], [-0.82, 4.19, 19.54], [-4.96, 2.23, 20.17], [-5.36, 5.58, 20.17], [-0.89, 0.23, 20.77], [-4.52, 4.75, 21.75], [-1.86, 4.42, 21.86], [-1.74, 1.06, 22.24], [-3.36, 2.07, 22.39], [-0.46, 2.43, 22.96], [-4.66, 3.34, 23.22], [-4.89, 0.07, 23.36], [-1.82, 6.29, 23.68], [-4.37, 3.39, 25.24], [-1.93, 2.23, 25.05], [-1.97, 5.9, 25.55], [-3.88, 0.02, 25.67], [-7.5, 4.74, 6.56], [-10.86, 4.15, 6.52], [-10.63, 1.0, 7.49], [-6.31, 1.94, 7.22], [-9.31, 2.29, 7.98], [-7.67, 3.29, 7.79], [-7.77, 6.57, 8.19], [-10.42, 6.04, 8.3], [-6.78, 4.14, 9.43], [-10.88, 2.34, 10.13], [-11.28, 5.52, 9.99], [-6.6, 0.28, 10.68], [-10.4, 4.75, 11.53], [-7.78, 4.47, 11.78], [-7.58, 1.12, 12.13], [-9.3, 1.96, 12.17], [-6.37, 2.51, 12.95], [-10.51, 3.35, 12.99], [-10.71, 0.0, 13.34], [-7.47, 6.42, 13.58], [-9.61, 4.19, 14.47], [-7.89, 2.23, 15.1], [-8.29, 5.58, 15.1], [-9.61, 0.28, 15.73], [-7.47, 4.75, 16.61], [-10.71, 4.47, 16.85], [-10.51, 1.12, 17.2], [-6.37, 1.96, 17.24], [-9.3, 2.51, 18.03], [-7.58, 3.35, 18.07], [-7.78, 0.0, 18.42], [-10.4, 6.42, 18.66], [-6.68, 4.19, 19.54], [-10.82, 2.23, 20.17], [-11.22, 5.58, 20.17], [-6.69, 0.24, 20.83], [-10.46, 4.7, 21.65], [-7.9, 4.5, 21.75], [-7.63, 1.11, 22.37], [-9.23, 2.11, 22.15], [-6.33, 2.52, 22.84], [-10.46, 3.24, 23.33], [-10.74, 6.69, 23.44], [-7.47, 6.33, 23.76], [-9.96, 4.59, 24.64], [-7.63, 3.49, 24.96], [-8.05, 0.31, 25.46], [-9.47, 1.59, 24.99], [-3.73, 6.66, 44.68], [-2.2, 4.99, 44.46], [-7.78, 6.66, 44.17], [-9.62, 4.98, 43.95], [-6.22, 4.98, 43.26], [-4.63, 6.66, 42.84], [-0.88, 6.66, 42.92], [-10.46, 6.66, 42.74], [-3.35, 4.99, 42.13], [-8.42, 6.66, 41.75], [-1.3, 4.98, 41.38], [-10.89, 4.99, 41.28], [-7.11, 4.98, 41.24], [-5.64, 6.66, 40.9], [-1.91, 6.66, 40.04], [-4.07, 4.99, 39.69], [-9.93, 6.66, 39.56], [-7.8, 4.97, 39.2], [-11.48, 4.99, 38.38], [-1.24, 6.66, 37.97], [-4.99, 6.67, 37.97], [-7.15, 6.65, 37.88], [-2.54, 4.98, 37.41], [-9.18, 6.67, 36.99], [-4.57, 5.0, 36.51], [-6.73, 4.99, 36.43], [-10.48, 5.0, 36.42], [-0.24, 6.67, 36.02], [-3.92, 6.68, 35.19], [-1.79, 4.99, 34.84], [-7.65, 6.67, 34.71], [-9.78, 5.01, 34.36], [-6.1, 4.99, 33.53], [-4.61, 6.67, 33.13], [-0.87, 6.66, 33.12], [-10.43, 6.68, 33.04], [-3.32, 5.0, 32.56], [-8.4, 6.66, 32.14], [-1.29, 4.98, 31.67], [-10.85, 4.99, 31.58], [-7.1, 4.98, 31.58], [-5.61, 6.66, 31.19], [-1.96, 6.65, 30.33], [-4.1, 4.99, 30.03], [-9.9, 6.65, 29.87], [-7.79, 4.98, 29.55], [-11.52, 5.04, 28.67], [-1.21, 0.01, 28.29], [-4.95, 6.65, 28.34], [-7.11, 6.61, 28.21], [-2.45, 5.0, 27.39], [-9.14, 6.58, 27.25], [-4.56, 4.96, 26.78], [-6.69, 4.99, 26.82], [-10.51, 4.93, 26.67], [-0.26, 6.68, 26.27], [-3.73, 3.31, 44.68], [-2.2, 1.64, 44.46], [-7.78, 3.31, 44.17], [-9.62, 1.63, 43.95], [-6.22, 1.63, 43.26], [-4.63, 3.31, 42.84], [-0.88, 3.31, 42.92], [-10.46, 3.31, 42.74], [-3.35, 1.64, 42.13], [-8.42, 3.31, 41.75], [-1.3, 1.63, 41.38], [-10.89, 1.63, 41.28], [-7.11, 1.63, 41.24], [-5.64, 3.31, 40.9], [-1.91, 3.31, 40.04], [-4.07, 1.64, 39.69], [-9.93, 3.31, 39.56], [-7.8, 1.62, 39.2], [-11.48, 1.64, 38.38], [-1.24, 3.31, 37.97], [-4.99, 3.32, 37.97], [-7.15, 3.3, 37.88], [-2.54, 1.63, 37.41], [-9.18, 3.32, 36.99], [-4.57, 1.65, 36.51], [-6.73, 1.64, 36.43], [-10.48, 1.65, 36.42], [-0.24, 3.32, 36.02], [-3.92, 3.33, 35.19], [-1.79, 1.64, 34.84], [-7.65, 3.32, 34.71], [-9.78, 1.65, 34.36], [-6.1, 1.64, 33.53], [-4.61, 3.32, 33.13], [-0.87, 3.31, 33.12], [-10.43, 3.33, 33.04], [-3.32, 1.65, 32.56], [-8.4, 3.31, 32.14], [-1.29, 1.63, 31.67], [-10.85, 1.64, 31.58], [-7.1, 1.63, 31.58], [-5.62, 3.31, 31.17], [-1.94, 3.34, 30.33], [-4.05, 1.63, 30.02], [-9.93, 3.32, 29.89], [-7.77, 1.6, 29.5], [-11.46, 1.6, 28.72], [-1.22, 3.35, 28.29], [-4.98, 3.28, 28.25], [-7.16, 3.3, 28.22], [-2.55, 1.7, 27.77], [-9.18, 3.35, 27.49], [-4.6, 1.6, 26.88], [-6.76, 1.51, 26.68], [-10.43, 1.68, 26.8], [-0.16, 3.27, 26.44]], "relaxed_positions_A": [[-1.63, 4.74, 6.56], [-5.0, 4.15, 6.52], [-4.77, 1.0, 7.49], [-0.45, 1.94, 7.22], [-3.45, 2.29, 7.98], [-1.8, 3.29, 7.79], [-1.9, 6.57, 8.19], [-4.56, 6.04, 8.3], [-0.91, 4.14, 9.43], [-5.02, 2.34, 10.13], [-5.42, 5.52, 9.99], [-0.73, 0.28, 10.68], [-4.54, 4.75, 11.53], [-1.92, 4.47, 11.78], [-1.72, 1.12, 12.13], [-3.44, 1.96, 12.17], [-0.51, 2.51, 12.95], [-4.65, 3.35, 12.99], [-4.85, 0.0, 13.34], [-1.6, 6.42, 13.58], [-3.75, 4.19, 14.47], [-2.03, 2.23, 15.1], [-2.43, 5.58, 15.1], [-3.75, 0.28, 15.73], [-1.6, 4.75, 16.61], [-4.85, 4.47, 16.85], [-4.65, 1.12, 17.2], [-0.51, 1.96, 17.24], [-3.44, 2.51, 18.03], [-1.72, 3.35, 18.07], [-1.92, 0.0, 18.42], [-4.54, 6.42, 18.66], [-0.82, 4.19, 19.54], [-4.96, 2.23, 20.17], [-5.36, 5.58, 20.17], [-0.87, 0.23, 20.78], [-4.52, 4.74, 21.76], [-1.86, 4.41, 21.86], [-1.74, 1.04, 22.24], [-3.37, 2.06, 22.4], [-0.46, 2.42, 22.96], [-4.66, 3.34, 23.23], [-4.89, 0.06, 23.35], [-1.8, 6.27, 23.69], [-4.36, 3.39, 25.25], [-1.92, 2.24, 25.04], [-1.98, 5.9, 25.56], [-3.87, 0.03, 25.68], [-7.5, 4.74, 6.56], [-10.86, 4.15, 6.52], [-10.63, 1.0, 7.49], [-6.31, 1.94, 7.22], [-9.31, 2.29, 7.98], [-7.67, 3.29, 7.79], [-7.77, 6.57, 8.19], [-10.42, 6.04, 8.3], [-6.78, 4.14, 9.43], [-10.88, 2.34, 10.13], [-11.28, 5.52, 9.99], [-6.6, 0.28, 10.68], [-10.4, 4.75, 11.53], [-7.78, 4.47, 11.78], [-7.58, 1.12, 12.13], [-9.3, 1.96, 12.17], [-6.37, 2.51, 12.95], [-10.51, 3.35, 12.99], [-10.71, 0.0, 13.34], [-7.47, 6.42, 13.58], [-9.61, 4.19, 14.47], [-7.89, 2.23, 15.1], [-8.29, 5.58, 15.1], [-9.61, 0.28, 15.73], [-7.47, 4.75, 16.61], [-10.71, 4.47, 16.85], [-10.51, 1.12, 17.2], [-6.37, 1.96, 17.24], [-9.3, 2.51, 18.03], [-7.58, 3.35, 18.07], [-7.78, 0.0, 18.42], [-10.4, 6.42, 18.66], [-6.68, 4.19, 19.54], [-10.82, 2.23, 20.17], [-11.22, 5.58, 20.17], [-6.68, 0.25, 20.84], [-10.47, 4.69, 21.66], [-7.9, 4.51, 21.74], [-7.63, 1.11, 22.37], [-9.24, 2.12, 22.16], [-6.35, 2.54, 22.85], [-10.47, 3.25, 23.33], [-10.74, 6.69, 23.42], [-7.47, 6.33, 23.76], [-9.96, 4.59, 24.65], [-7.65, 3.49, 24.96], [-8.06, 0.31, 25.45], [-9.48, 1.59, 24.99], [-3.73, 6.67, 44.68], [-2.2, 4.99, 44.46], [-7.78, 6.66, 44.17], [-9.63, 4.99, 43.95], [-6.23, 4.99, 43.26], [-4.64, 6.67, 42.84], [-0.88, 6.67, 42.92], [-10.46, 6.67, 42.74], [-3.36, 4.99, 42.13], [-8.42, 6.66, 41.75], [-1.31, 4.99, 41.38], [-10.89, 4.99, 41.27], [-7.11, 4.99, 41.24], [-5.64, 6.67, 40.9], [-1.92, 6.66, 40.04], [-4.07, 5.0, 39.68], [-9.93, 6.67, 39.55], [-7.81, 4.98, 39.2], [-11.49, 5.0, 38.37], [-1.25, 6.66, 37.97], [-4.99, 6.67, 37.97], [-7.16, 6.66, 37.88], [-2.54, 4.99, 37.4], [-9.18, 6.68, 36.99], [-4.57, 5.0, 36.51], [-6.74, 4.99, 36.42], [-10.48, 5.0, 36.42], [-0.24, 6.67, 36.02], [-3.92, 6.69, 35.19], [-1.8, 5.0, 34.84], [-7.66, 6.67, 34.71], [-9.78, 5.01, 34.35], [-6.1, 5.0, 33.53], [-4.62, 6.68, 33.13], [-0.87, 6.67, 33.12], [-10.44, 6.68, 33.04], [-3.32, 5.0, 32.56], [-8.41, 6.67, 32.14], [-1.29, 4.99, 31.67], [-10.85, 5.0, 31.58], [-7.11, 4.99, 31.57], [-5.62, 6.67, 31.19], [-1.98, 6.66, 30.34], [-4.1, 5.0, 30.02], [-9.9, 6.65, 29.86], [-7.79, 4.99, 29.54], [-11.52, 5.04, 28.68], [-1.22, 0.02, 28.29], [-4.96, 6.65, 28.34], [-7.12, 6.62, 28.2], [-2.46, 5.01, 27.41], [-9.15, 6.59, 27.25], [-4.57, 4.97, 26.78], [-6.69, 5.0, 26.82], [-10.51, 4.94, 26.67], [-0.27, 6.69, 26.29], [-3.73, 3.32, 44.68], [-2.2, 1.64, 44.46], [-7.78, 3.31, 44.17], [-9.63, 1.64, 43.95], [-6.23, 1.64, 43.26], [-4.64, 3.32, 42.84], [-0.88, 3.31, 42.92], [-10.46, 3.32, 42.74], [-3.36, 1.64, 42.13], [-8.42, 3.31, 41.75], [-1.31, 1.64, 41.38], [-10.89, 1.64, 41.27], [-7.11, 1.64, 41.24], [-5.64, 3.32, 40.9], [-1.92, 3.31, 40.04], [-4.07, 1.65, 39.68], [-9.93, 3.32, 39.55], [-7.81, 1.63, 39.2], [-11.49, 1.64, 38.37], [-1.25, 3.31, 37.97], [-4.99, 3.32, 37.97], [-7.16, 3.31, 37.88], [-2.54, 1.64, 37.4], [-9.18, 3.33, 36.99], [-4.57, 1.65, 36.51], [-6.74, 1.64, 36.42], [-10.48, 1.65, 36.42], [-0.24, 3.32, 36.02], [-3.92, 3.34, 35.19], [-1.8, 1.65, 34.84], [-7.66, 3.32, 34.71], [-9.78, 1.66, 34.35], [-6.1, 1.65, 33.53], [-4.62, 3.33, 33.13], [-0.87, 3.32, 33.12], [-10.44, 3.33, 33.04], [-3.32, 1.65, 32.56], [-8.41, 3.32, 32.14], [-1.29, 1.64, 31.67], [-10.85, 1.65, 31.58], [-7.11, 1.64, 31.57], [-5.62, 3.32, 31.17], [-1.95, 3.34, 30.33], [-4.06, 1.64, 30.01], [-9.93, 3.33, 29.89], [-7.78, 1.61, 29.51], [-11.47, 1.61, 28.73], [-1.23, 3.36, 28.29], [-4.98, 3.29, 28.25], [-7.17, 3.31, 28.21], [-2.56, 1.7, 27.79], [-9.18, 3.35, 27.49], [-4.6, 1.62, 26.88], [-6.76, 1.52, 26.68], [-10.44, 1.68, 26.81], [-0.16, 3.28, 26.45]], "largest_force_eV_per_A": 0.048}, "notes_on_the_results": {"warnings": ["The joined cell has rearranged, moving an atom of O in BaZnO₂ by 1.6 Å, and another search could end elsewhere.", "The crystals have begun to react or mix, and the values include that. These atoms have lost at least half of their shortest bonds to their own crystal, and are bonded to the other: 2 O of BaZnO₂ (from Zn to In)."]}, "run_times": ["structure search with the learned potential PET-MAD and D3 (208 atoms): 777 s on 16 vCPUs (Intel Xeon).", "r²SCAN+rVV10 potentials and edges of a bulk crystal in our DFT code, 2 runs (12 to 28 atoms): 10 s each on 16 vCPUs (AMD EPYC, Intel Xeon).", "HSE06 band edges of a bulk crystal in our DFT code (12 atoms): 13 s on 16 vCPUs (AMD EPYC).", "HSE06 band edges of a bulk crystal in our DFT code (28 atoms): 8 s on 60 vCPUs (AMD EPYC).", "r²SCAN+rVV10 relaxation of a slab in our DFT code, 7 runs (96 to 208 atoms): 95 to 1,324 s each on 16 vCPUs (AMD EPYC, Intel Xeon).", "r²SCAN+rVV10 single point of a slab in our DFT code, 7 runs (96 to 208 atoms): 38 to 446 s each on 16 vCPUs (AMD EPYC, Intel Xeon)."]}